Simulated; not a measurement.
{"formula": "Ta2Se9", "space_group": "C2/c", "property": "band gap", "method": {"name": "HSE06, without phonons or spin–orbit coupling, but for the values that name the coupling", "program": "dft", "known_error": "In our tests on 150 semiconductors to which it gave 1 to 4 eV, HSE06 missed the measured gap by 0.3 eV on average, and was up to about 1 eV too narrow in ionic ones."}, "notes": ["HSE06's band edges were sought on its k-mesh, at points where the ground state's bands lie at or near their edges, and where its own levels pointed to a narrower gap. So a place that symmetry doesn't fix is usually taken from those bands, and is only rough.", "The change that spin–orbit coupling makes to the gap is from HSE06 made self-consistent with it.", "Coordinates of k are in the reciprocal axes of the conventional cell."], "values": {"band_gap_eV": 1.11, "gap_type": "indirect", "valence_top_at": "zone-boundary point k = (0, 1, 0)", "conduction_bottom_at": "near k = (0.16, 1, −0.38)", "least_direct_gap_eV": 1.17, "least_direct_gap_at": "near k = (0.17, 1, −0.36)", "band_gap_with_spin_orbit_eV": 1.1, "least_direct_gap_with_spin_orbit_eV": 1.16}, "structure": {"cell": {"a": 10.887, "b": 12.798, "c": 8.178, "beta": 95.09}, "sites": [["Ta", "8f", 0.1313, 0.2315, 0.4137], ["Se", "4e", 0, 0.0814, 0.25], ["Se", "8f", 0.0588, 0.1475, 0.9583], ["Se", "8f", 0.1038, 0.3065, 0.1031], ["Se", "8f", 0.1615, 0.3484, 0.6793], ["Se", "8f", 0.2344, 0.4186, 0.4433]], "relaxed_in": "r²SCAN+rVV10", "starting_structure": "a guess, made by putting other elements into another crystal's structure, and relaxing or resizing it with learned potentials"}, "ground_state": {"method": "r²SCAN+rVV10", "program": "dft", "energy_above_hull_meV_per_atom": 31, "band_gap_eV": 0.59, "band_gap_with_spin_orbit_eV": 0.59, "magnetic_order": "none"}, "notes_on_the_results": {"notes": ["At their nearest, the two edges' k-points lie 0.30 Å⁻¹ apart."]}, "run_times": {"this_property": ["HSE06 single point with band energies (22 atoms, 30 k-points, bands at 7 k-points): 57 s on 32 vCPUs (AMD EPYC).", "HSE06 single point with band energies (22 atoms, 8 k-points, bands at 2 k-points): 35 s on 16 vCPUs (AMD EPYC).", "HSE06+SOC single point with band energies (22 atoms, 8 k-points, bands at 2 k-points): 3.2 min on 32 vCPUs (AMD EPYC).", "Together these used 2.4 vCPU-hours."]}}